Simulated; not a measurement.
{"material": "Pm-3m ScPt₃(110) on Ia-3 Gd₂O₃(110)", "family": "metals on semiconductors and insulators", "design": {"substrate": "Gd2O3", "film": "ScPt3", "fit": 1}, "method": "One abrupt interface between two stoichiometric slabs in vacuum, at 0 K, with the film strained to the substrate. Indices are on the axes of each space group's standard setting. Each crystal was relaxed beforehand in r²SCAN+rVV10 in VASP. The learned potential PET-MAD ranked its faces and endings, and with D3 chose the arrangement, and but for magnetic metals and some other magnets set the film's thinning and inner displacements and each slab's far face, which DFT holds as they are. r²SCAN+rVV10 in our DFT code (PAW, 480 eV, dipole correction) relaxed up to 6 Å on each side of the interface, and the same atoms of each slab alone, for up to three pairs of endings. The values are those of the pair with the highest work of separation less the cost of its two cuts, which is the potential's less what the bare slabs gain in DFT. Band edges are those of the unstrained bulk crystals in HSE06, plus any spin–orbit shift from r²SCAN in VASP, lined up by the atoms' potentials in each slab's middle, and followed to the interface along any field there.", "check_against_measurements": {"summary": "The barriers were compared with published measurements on 249 pairs, whatever face was measured and with a pair's two barriers related by its measured gap, and were 0.45 eV off for electrons and 0.53 for holes (root mean square), with the largest misses on wide gaps. Their differences between two substrates under one metal beat predicting none, though for electrons only narrowly without the gaps of over 5 eV, but those between two metals on one substrate didn't: they were 0.44 eV off against 0.38, though 70% of those measured at 0.2 eV or more had the right sign. The works were compared with those of 62 pairs, mostly from liquid drops on ceramics or glass and then raised by 28% (the median by which the solid metals' calculated surface energies exceed their liquids' measured surface tensions), and were 0.76 J/m² too high on average, most of all on nitrides, SiC and diamond, and their differences were worse than predicting none (1.04 against 0.54 J/m²). The dipole is unchecked. Where two metals' barriers were calculated to differ by 0.65 eV or more, the measured difference was typically a third of that, so a ranking of metals is the calculation's, and may not hold in real contacts. The 25 electron barriers that were calculated at 0.6 eV or less, with 1.5 eV or more for holes, were 0.5 eV too low on average. About a fifth of the library was added after this comparison: most of its magnets, ordered alloys and semimetals, every crystal of over 24 atoms, and those with Pr, Nd or a noble gas. Eleven electron barriers with those metals, seven of them Cr's, were then 0.77 eV off, or 0.43 without Cr on BN, which was 2.2 eV too low. Three more were stopped unfinished.", "properties": {"electron barrier": {"bar": "missed, with an error in a change of substrate of 0.63 eV, against a bar of 0.40 and 1.31 for predicting no change", "least_change_taken_as_resolved": "0.65 eV"}, "hole barrier": {"bar": "missed, with an error in a change of substrate of 0.80 eV, against a bar of 0.40 and 1.71 for predicting no change", "least_change_taken_as_resolved": "0.8 eV"}}, "failed": {"a barrier's change between two metals on one substrate": "an error of 0.44 eV, against a bar of 0.40 and 0.38 for predicting no change", "work of separation": "an error in a change of 1.04 J/m², against a bar of 0.45 and 0.54 for predicting no change"}}, "known_limit": "Against measurements of liquid metals on crystals with a gap, this method's works of separation did worse than predicting no change. They are those of ideal, clean faces, and can be many times the measured ones, above all on diamond, SiC and nitrides. Where our DFT code holds a lanthanide's 4f shell in the core, it uses pslibrary's PAW files with an added f projector. That projector was set by agreement with VASP, so a repeat in VASP isn't wholly independent.", "warnings": ["The 4f electrons of Gd are held in the core, as for a trivalent atom, by pslibrary's PAW files with an added f projector that was set by agreement with VASP.", "Only those faces of Gd₂O₃ that have small cells were tried, so it may have one of lower energy.", "Nothing tests how far the two crystals would react in time, or whether this interface could be grown. Other faces, endings or oxygen contents can give very different values."], "substrate": {"formula": "Gd2O3", "space_group": "Ia-3", "lattice_lengths_A": [10.717, 10.717, 10.717], "face": "(110)", "cells_in_the_ending": 1, "outer_planes_before_relaxing": "Gd₃O₃, GdO₃ at 0.4 Å, GdO₃ at 1.9 Å, Gd₃O₂ at 2.2 Å", "on_the_relaxed_bare_face": "each element's outermost atom lies at a depth of 0.0 Å for O and 0.0 Å for Gd", "hse06_gap_eV": 5.39, "r2scan_rvv10_gap_without_spin_orbit_coupling_eV": 4.34, "spin_orbit_coupling_included": true, "bare_ionisation_energy_eV": 5.69, "bare_electron_affinity_eV": 0.29}, "film": {"formula": "ScPt3", "space_group": "Pm-3m", "lattice_lengths_A": [3.973, 3.973, 3.973], "face": "(110)", "cells_in_the_ending": 1, "outer_planes_before_relaxing": "ScPt, Pt₂ at 1.4 Å, ScPt at 2.8 Å", "on_the_relaxed_bare_face": "each element's outermost atom lies at a depth of 0.0 Å for Sc and 0.0 Å for Pt", "note": "The lattice lengths are the unstrained crystal's, and the bare levels the strained film's.", "bare_work_function_eV": 3.64}, "fit": "4 cells of ScPt₃(110) on 1 of Gd₂O₃(110), with [1-1-2] along [1-1-1], in 81.2 Å² and 180 atoms; the film is strained by −4.6% and −4.6% in the plane and +6.0% along its normal", "values": {"electron_barrier_eV": 1.51, "hole_barrier_eV": 3.88, "work_of_separation_J_per_m2": 2.44, "shortest_distance_across_A": 2.0, "interface_dipole_eV": 1.83}, "standard_errors": {"work_of_separation_J_per_m2": 0.02, "electron_barrier_eV": 0.01, "hole_barrier_eV": 0.01, "interface_dipole_eV": 0.09, "shortest_distance_across_A": 0.01}, "definitions": {"electron_barrier_eV": "The substrate's conduction edge less the Fermi level.", "hole_barrier_eV": "The Fermi level less the substrate's valence edge.", "work_of_separation_J_per_m2": "The energy to part the interface into two relaxed slabs, with the film still strained.", "shortest_distance_across_A": "The shortest distance between an atom of the substrate and one of the film.", "interface_dipole_eV": "How far joining raises the film's levels against the substrate's, from where a common vacuum level puts them.", "standard_errors": "Rough allowances for tied endings, a field in a slab, charge in r²SCAN's bands or a semimetal's gap on the k-mesh. They aren't statistical, and leave out the method's own error."}, "search": ["the learned potential PET-MAD, with D3's dispersion, relaxed 32 placings of 4 pairs of endings, and has a work of separation of 2.52 J/m² for this one", "Gd₂O₃ ends, before relaxing and in one cell of its face, in Gd₃O₃, GdO₃ at 0.4 Å, GdO₃ at 1.9 Å, Gd₃O₂ at 2.2 Å", "ScPt₃ ends, before relaxing and in one cell of its face, in ScPt, Pt₂ at 1.4 Å, ScPt at 2.8 Å", "the potential has no spin, and was given Y in place of Gd"], "other_endings": ["in the same DFT with Gd₂O₃ ending in GdO₃, Gd₃O₂ at 0.4 Å, O at 0.6 Å, Gd₃O₃ at 2.1 Å, which ranks 0.03 J/m² behind: electron barrier 1.49 eV, hole barrier 3.90 eV, dipole +1.65 eV and work of separation 2.41 J/m², with a bare ionisation energy of 5.90 eV for Gd₂O₃ and Sc–O nearest across (its joined cell's furthest atom, of Pt, moved 0.48 Å)", "in the same DFT with Gd₂O₃ ending in GdO₃, Gd₃O₂ at 0.4 Å, O at 0.6 Å, Gd₃O₃ at 2.1 Å and ScPt₃ ending in Pt₂, ScPt at 1.4 Å, Pt₂ at 2.8 Å, which ranks 0.46 J/m² behind: electron barrier 2.16 eV, hole barrier 3.24 eV, dipole +2.50 eV and work of separation 1.99 J/m², with a bare ionisation energy of 5.90 eV for Gd₂O₃, a bare work function of 5.16 eV for ScPt₃ and Pt–O nearest across (its joined cell's furthest atom, of Pt, moved 0.23 Å)", "another pair of endings ties with the first, in this ranking or in the potential's alone, so its values could have come first"], "bonding": "shortest distance across 2.00 Å (Sc–O, the film's atom first); contacts within 1.17 times their covalent radii and 0.7 Å of both atoms' shortest: Sc–O 7.4 per nm² at 2.00–2.27 Å, Pt–Gd 13.5 per nm² at 2.86–3.48 Å", "structure": {"cell_A": [[9.281, 0.0, 0.0], [-3.094, 8.75, 0.0], [0.0, 0.0, 46.08]], "symbols": "O Gd O O Gd Gd O O Gd O Gd O O O Gd Gd O O O Gd O Gd O O Gd Gd O O Gd O Gd O O O Gd Gd O O O Gd O Gd O O Gd Gd O O Gd O Gd O O O Gd Gd O O O Gd O Gd O O Gd Gd O O Gd O Gd O O O Gd Gd O O O Gd O Gd O O Gd Gd O O Gd O Gd O O O Gd Gd O O O Gd Pt Pt Sc Pt Pt Pt Sc Pt Pt Pt Sc Pt Pt Pt Sc Pt Pt Pt Sc Pt Pt Pt Sc Pt Pt Pt Sc Pt Pt Pt Sc Pt Pt Pt Sc Pt Pt Pt Sc Pt Pt Pt Sc Pt Pt Pt Sc Pt Pt Pt Sc Pt Pt Pt Sc Pt Pt Pt Sc Pt Pt Pt Sc Pt Pt Pt Sc Pt Pt Pt Sc Pt Pt Pt Sc Pt Pt Pt Sc Pt", "substrate_atoms": 100, "positions_from_the_learned_potential_A": [[0.88, 4.3, 6.87], [4.34, 0.21, 7.07], [3.85, 2.33, 6.94], [6.72, 5.98, 7.1], [1.56, 2.26, 7.25], [4.66, 6.6, 7.26], [2.48, 7.08, 7.15], [-0.64, 2.02, 7.44], [-1.24, 4.23, 7.41], [2.29, 0.02, 7.47], [1.75, 5.41, 8.57], [5.31, 7.93, 8.78], [5.32, 0.85, 8.86], [4.09, 5.29, 8.84], [4.47, 3.04, 8.95], [-1.75, 7.35, 8.86], [6.68, 3.42, 9.08], [2.13, 3.16, 9.15], [-0.47, 5.47, 9.09], [7.56, 1.28, 9.18], [-0.74, 8.64, 10.49], [4.43, 6.73, 10.62], [2.1, 6.54, 10.57], [-0.47, 2.34, 10.75], [-1.54, 4.38, 10.83], [4.63, 0.0, 10.84], [6.66, 6.42, 10.89], [4.1, 2.22, 11.07], [1.75, 2.04, 11.06], [6.93, 0.08, 11.15], [-1.35, 7.52, 12.43], [6.68, 3.27, 12.5], [4.1, 5.64, 12.52], [-0.49, 5.32, 12.6], [1.74, 5.74, 12.67], [7.93, 1.37, 12.67], [2.08, 3.5, 12.74], [0.86, 7.94, 12.82], [0.86, 0.82, 12.83], [4.45, 3.42, 12.91], [3.95, 8.74, 14.24], [7.54, 4.51, 14.33], [-2.35, 6.8, 14.34], [3.83, 1.87, 14.47], [4.64, 6.56, 14.56], [1.55, 2.19, 14.56], [-0.74, 2.5, 14.66], [2.35, 6.32, 14.79], [1.74, 8.61, 14.8], [5.33, 4.38, 14.88], [7.93, 0.96, 16.22], [2.24, 3.55, 16.29], [-0.86, 5.19, 16.3], [1.01, 0.88, 16.39], [-1.74, 7.38, 16.46], [4.45, 3.01, 16.46], [0.49, 7.81, 16.53], [5.18, 7.49, 16.61], [5.7, 1.11, 16.62], [1.35, 5.61, 16.69], [5.45, 4.3, 18.03], [1.35, 2.32, 18.11], [8.27, 2.14, 18.13], [2.6, 6.7, 18.26], [4.64, 0.0, 18.35], [-1.55, 4.38, 18.35], [3.58, 2.05, 18.45], [-2.08, 6.61, 18.58], [4.83, 6.43, 18.59], [0.74, 4.45, 18.67], [4.84, 3.14, 19.96], [0.48, 7.66, 20.07], [1.0, 1.25, 20.05], [5.7, 0.94, 20.17], [7.92, 1.35, 20.17], [1.75, 5.76, 20.18], [5.18, 7.89, 20.29], [7.05, 3.55, 20.36], [3.95, 5.18, 20.37], [-1.75, 7.81, 20.4], [0.91, 4.38, 21.8], [4.44, 0.13, 21.86], [3.87, 2.42, 21.89], [6.92, 6.28, 21.99], [1.58, 2.19, 22.03], [4.61, 6.55, 22.04], [2.35, 6.88, 22.18], [8.58, 1.95, 22.29], [-1.32, 4.26, 22.23], [2.22, 0.03, 22.41], [1.74, 5.32, 23.71], [5.2, 7.81, 23.83], [5.3, 0.79, 23.87], [4.09, 5.28, 23.81], [4.51, 3.11, 23.98], [-1.75, 7.45, 23.86], [6.78, 3.46, 23.89], [2.09, 3.01, 24.03], [-0.57, 5.46, 24.07], [7.53, 1.2, 24.06], [2.39, 6.74, 39.2], [0.83, 4.53, 39.21], [1.61, 2.35, 37.82], [3.16, 4.54, 37.76], [0.84, 4.54, 36.27], [2.38, 6.73, 36.28], [3.15, 4.54, 34.81], [1.61, 2.35, 34.81], [2.38, 6.73, 33.33], [0.83, 4.54, 33.33], [1.61, 2.35, 31.84], [3.15, 4.54, 31.84], [0.81, 4.54, 30.37], [2.38, 6.74, 30.37], [3.14, 4.54, 28.98], [1.61, 2.33, 28.87], [2.37, 6.8, 27.42], [0.75, 4.56, 27.42], [1.62, 2.39, 25.89], [3.1, 4.59, 26.31], [5.48, 4.55, 39.2], [3.92, 2.35, 39.21], [4.7, 0.16, 37.82], [6.25, 2.35, 37.76], [3.93, 2.35, 36.27], [5.47, 4.54, 36.28], [6.25, 2.35, 34.81], [4.7, 0.17, 34.81], [5.47, 4.54, 33.33], [3.93, 2.35, 33.33], [4.7, 0.16, 31.84], [6.25, 2.35, 31.84], [3.92, 2.35, 30.38], [5.47, 4.55, 30.38], [6.25, 2.35, 29.01], [4.71, 0.18, 28.88], [5.47, 4.6, 27.35], [3.87, 2.32, 27.38], [4.76, 0.16, 25.78], [6.23, 2.33, 26.37], [2.39, 0.18, 39.2], [-2.26, 6.72, 39.21], [-1.49, 4.54, 37.82], [0.06, 6.73, 37.76], [-2.26, 6.73, 36.27], [2.38, 0.16, 36.28], [0.06, 6.73, 34.81], [-1.49, 4.54, 34.81], [2.38, 0.16, 33.33], [-2.26, 6.73, 33.33], [-1.49, 4.54, 31.84], [0.06, 6.73, 31.84], [-2.26, 6.73, 30.37], [2.38, 0.16, 30.37], [0.03, 6.75, 28.9], [-1.52, 4.56, 28.84], [2.46, 0.11, 27.28], [-2.25, 6.64, 27.06], [-1.54, 4.43, 25.63], [0.23, 6.71, 25.89], [-0.7, 2.37, 39.2], [7.02, 0.16, 39.21], [4.7, 6.73, 37.82], [0.06, 0.17, 37.76], [7.02, 0.17, 36.27], [-0.71, 2.35, 36.28], [0.06, 0.16, 34.81], [4.7, 6.73, 34.81], [-0.71, 2.35, 33.33], [7.02, 0.16, 33.33], [4.7, 6.73, 31.84], [0.06, 0.16, 31.84], [7.04, 0.15, 30.36], [-0.7, 2.34, 30.36], [0.11, 0.13, 28.89], [4.73, 6.73, 28.84], [-0.68, 2.39, 27.36], [7.07, 0.07, 27.31], [4.63, 6.64, 25.53], [0.12, 0.22, 26.08]], "relaxed_positions_A": [[0.88, 4.3, 6.87], [4.34, 0.21, 7.07], [3.85, 2.33, 6.94], [6.72, 5.98, 7.1], [1.56, 2.26, 7.25], [4.66, 6.6, 7.26], [2.48, 7.08, 7.15], [-0.64, 2.02, 7.44], [-1.24, 4.23, 7.41], [2.29, 0.02, 7.47], [1.75, 5.41, 8.57], [5.31, 7.93, 8.78], [5.32, 0.85, 8.86], [4.09, 5.29, 8.84], [4.47, 3.04, 8.95], [-1.75, 7.35, 8.86], [6.68, 3.42, 9.08], [2.13, 3.16, 9.15], [-0.47, 5.47, 9.09], [7.56, 1.28, 9.18], [-0.74, 8.64, 10.49], [4.43, 6.73, 10.62], [2.1, 6.54, 10.57], [-0.47, 2.34, 10.75], [-1.54, 4.38, 10.83], [4.63, 0.0, 10.84], [6.66, 6.42, 10.89], [4.1, 2.22, 11.07], [1.75, 2.04, 11.06], [6.93, 0.08, 11.15], [-1.35, 7.52, 12.43], [6.68, 3.27, 12.5], [4.1, 5.64, 12.52], [-0.49, 5.32, 12.6], [1.74, 5.74, 12.67], [7.93, 1.37, 12.67], [2.08, 3.5, 12.74], [0.86, 7.94, 12.82], [0.86, 0.82, 12.83], [4.45, 3.42, 12.91], [3.95, 8.74, 14.24], [7.54, 4.51, 14.33], [-2.35, 6.8, 14.34], [3.83, 1.87, 14.47], [4.64, 6.56, 14.56], [1.55, 2.19, 14.56], [-0.74, 2.5, 14.66], [2.35, 6.32, 14.79], [1.74, 8.61, 14.8], [5.33, 4.38, 14.88], [7.93, 0.96, 16.22], [2.24, 3.55, 16.29], [-0.86, 5.19, 16.3], [1.01, 0.88, 16.39], [-1.74, 7.38, 16.46], [4.45, 3.01, 16.46], [0.49, 7.81, 16.53], [5.18, 7.49, 16.61], [5.7, 1.11, 16.62], [1.35, 5.61, 16.69], [5.45, 4.3, 18.03], [1.35, 2.32, 18.11], [8.27, 2.14, 18.13], [2.6, 6.7, 18.26], [4.64, 0.0, 18.35], [-1.55, 4.38, 18.35], [3.58, 2.05, 18.45], [-2.08, 6.61, 18.58], [4.83, 6.43, 18.59], [0.74, 4.45, 18.67], [4.84, 3.13, 20.02], [0.49, 7.66, 20.1], [1.01, 1.26, 20.08], [5.7, 0.94, 20.2], [7.93, 1.36, 20.24], [1.74, 5.76, 20.26], [5.18, 7.88, 20.31], [7.05, 3.56, 20.38], [3.94, 5.19, 20.39], [-1.74, 7.8, 20.47], [0.9, 4.4, 21.88], [4.45, 0.14, 21.95], [3.9, 2.44, 21.98], [6.93, 6.3, 22.06], [1.59, 2.21, 22.11], [4.62, 6.54, 22.13], [2.34, 6.87, 22.25], [8.57, 1.94, 22.35], [-1.34, 4.26, 22.33], [2.24, 0.03, 22.46], [1.72, 5.34, 23.86], [5.21, 7.79, 23.93], [5.31, 0.75, 23.99], [4.09, 5.29, 23.93], [4.51, 3.11, 24.14], [-1.74, 7.48, 23.99], [6.79, 3.45, 24.02], [2.06, 3.01, 24.14], [-0.6, 5.46, 24.17], [7.56, 1.2, 24.22], [2.4, 6.73, 39.33], [0.84, 4.53, 39.34], [1.62, 2.35, 37.95], [3.17, 4.53, 37.89], [0.85, 4.54, 36.4], [2.39, 6.72, 36.4], [3.17, 4.53, 34.94], [1.62, 2.35, 34.94], [2.39, 6.72, 33.46], [0.84, 4.53, 33.46], [1.62, 2.35, 31.97], [3.16, 4.53, 31.97], [0.83, 4.54, 30.48], [2.38, 6.73, 30.48], [3.15, 4.54, 29.09], [1.62, 2.32, 28.99], [2.39, 6.78, 27.51], [0.77, 4.55, 27.51], [1.62, 2.39, 25.99], [3.13, 4.57, 26.43], [5.5, 4.55, 39.33], [3.94, 2.34, 39.34], [4.72, 0.16, 37.95], [6.26, 2.35, 37.89], [3.94, 2.35, 36.4], [5.49, 4.53, 36.4], [6.26, 2.35, 34.94], [4.71, 0.16, 34.94], [5.49, 4.53, 33.46], [3.94, 2.35, 33.46], [4.71, 0.16, 31.97], [6.26, 2.35, 31.97], [3.93, 2.35, 30.5], [5.48, 4.54, 30.49], [6.26, 2.34, 29.12], [4.72, 0.17, 29.0], [5.49, 4.59, 27.48], [3.88, 2.3, 27.47], [4.76, 0.14, 25.89], [6.24, 2.33, 26.48], [2.4, 0.17, 39.33], [-2.25, 6.72, 39.34], [-1.47, 4.53, 37.95], [0.07, 6.72, 37.89], [-2.24, 6.72, 36.4], [2.39, 0.16, 36.4], [0.07, 6.72, 34.94], [-1.47, 4.53, 34.94], [2.39, 0.16, 33.46], [-2.25, 6.72, 33.46], [-1.48, 4.53, 31.97], [0.07, 6.72, 31.97], [-2.25, 6.72, 30.48], [2.4, 0.16, 30.49], [0.05, 6.74, 29.0], [-1.5, 4.54, 28.98], [2.46, 0.12, 27.41], [-2.25, 6.65, 27.28], [-1.54, 4.45, 25.77], [0.19, 6.72, 26.03], [-0.69, 2.36, 39.33], [7.03, 0.15, 39.34], [4.72, 6.72, 37.95], [0.07, 0.16, 37.89], [7.04, 0.16, 36.4], [-0.7, 2.35, 36.4], [0.07, 0.16, 34.94], [4.71, 6.72, 34.94], [-0.7, 2.35, 33.46], [7.03, 0.16, 33.46], [4.71, 6.72, 31.97], [0.07, 0.16, 31.97], [7.04, 0.15, 30.48], [-0.69, 2.34, 30.48], [0.1, 0.14, 29.02], [4.73, 6.72, 28.98], [-0.67, 2.38, 27.46], [7.07, 0.07, 27.43], [4.66, 6.64, 25.66], [0.12, 0.18, 26.22]], "largest_force_eV_per_A": 0.005}, "run_times": ["structure search with the learned potential PET-MAD and D3 (180 atoms): 443 s on 16 vCPUs (AMD EPYC).", "r²SCAN+rVV10 potentials and edges of a bulk crystal in our DFT code (40 atoms): 15 s on 16 vCPUs (AMD EPYC).", "HSE06 band edges of a bulk crystal in our DFT code (40 atoms): 206 s on 60 vCPUs (AMD EPYC).", "r²SCAN+rVV10 relaxation of a slab in our DFT code, 8 runs (100 to 180 atoms): 412 to 5,525 s each on 16 vCPUs (AMD EPYC, Intel Xeon).", "r²SCAN+rVV10 single point of a slab in our DFT code, 3 runs (180 atoms): 1,108 to 2,409 s each on 60 vCPUs (Intel Xeon).", "r²SCAN+rVV10 single point of a slab in our DFT code, 2 runs (100 atoms): 333 to 447 s each on 16 vCPUs (AMD EPYC, Intel Xeon).", "r²SCAN+rVV10 relaxation of a slab in our DFT code, 2 runs (80 atoms): 79 s each on 16 vCPUs (Intel Xeon).", "r²SCAN+rVV10 single point of a slab in our DFT code, 2 runs (80 atoms): 105 to 201 s each on 16 vCPUs (Intel Xeon)."]}